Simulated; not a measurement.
{"property": "nucleation of a metal on a surface: a small cluster, flat against heaped", "metal": "Zn", "atoms": 3, "substrate": "bare GaAs(110)", "series": ["Zn clusters on bare GaAs(110), by the number of atoms", "Clusters of 3 atoms on bare GaAs(110), by the metal", "Clusters of 3 Zn atoms, by the substrate"], "slab": "The slab was cut from the bulk crystal, with 5 atomic layers and a bare, relaxed back. The lowest 2 are held. Its cell has 60 atoms.", "method": "Plane-wave PAW DFT, with a dipole correction, a 2×2 k-mesh shifted off Γ and 0.03 eV of Gaussian smearing, from which the energies are extrapolated to none. r²SCAN+rVV10 (cutoff 450 eV) chose the structures. PBEsol (420 eV) and rev-vdW-DF2 (420 eV) relaxed those again wherever they give a value, with no wider search. All are on r²SCAN+rVV10's lattice. In the DFT code each final energy had a search for lower electronic states with collinear spins, which doesn't try every magnetic order. There is no spin–orbit, zero-point or thermal term, and no vibrations were calculated. The free atom is in each method's lowest state, which needn't be the real atom's.", "search": "The learned potentials PET-MAD-S v1.6.0 and PET-OMat-S v1.0.0 (with D3) and a third one relaxed 370 random, grown and altered starts, and any that split or came within 4.3 Å of its periodic image was dropped. r²SCAN+rVV10 at 450 eV on a 1×1 k-mesh shifted off Γ began to relax 16 of their low structures, and went on with 7, of which 3 had the full settings. A potential also chose some of the relaxations' steps, but every structure here ends on DFT's own forces (at most 0.06 eV/Å, or 0.08 in the other relaxed methods).", "definitions": "A cluster is heaped if an atom sits on top of others, or stands over 1.2 Å above one and clearly further from the slab, so an upright one counts. Any other is called flat, and can be tilted, puckered or even three-dimensional. Either may be a saddle. One under which a bond of the slab has parted counts apart, as reacted. Reactions, alloying and defects weren't searched for. But for their difference, the energies are of the lower of flat and heaped, and a positive binding is a gain.", "known_errors": "This method missed our own marks against measurements. In r²SCAN+rVV10, dimers' binding on metals had a median error of 47% (0.09 eV; always guessing the measured median gives 34%), too strong in 6 of 14, with the right sign in 10 of 11 changes over 0.1 eV. Lone atoms' binding, nearly all on metals, had a median error of 26% (0.53 eV; always guessing the measured median gives 15%), too strong in 21 of 26, with the right sign in 48 of 62 changes over 0.1 eV. Whether the flat cluster of six is the lower gave the observed wetting in 50 of 59 pairs, and wrongly said 'wets' in 9 and 'does not wet' in 0, while guessing that metals alone are wetted gets 50. No nitride, silica or passivated face was among these. A search of twice the effort from another seed, on 25 random pairs of this sort, ended over 0.1 eV lower for 8 of 129 structures and as much higher for 1 (by at most 1.2 eV, or 11% of that one's binding against free atoms). It found 6 forms that the first hadn't, and missed 3. With a denser mesh (and a metal one layer thicker) or a wider sheet, the binding per atom of 12 clusters of four against free atoms moved by at most 0.09 eV (2%). Heaped less flat moved by at most 0.11 eV (10% of its mean size), but for one case whose new search missed the lowest heap, by 2.0 eV.", "doubts": ["Some of these results are doubtful; see the notes after them."], "energies_eV": {"heaped less flat, for the whole cluster (positive if flat is lower)": {"r²SCAN+rVV10": 0.54, "PBEsol": 0.58, "rev-vdW-DF2": 0.33}, "binding per atom, against lone adatoms": {"r²SCAN+rVV10": 0.05, "PBEsol": 0.07, "rev-vdW-DF2": 0.01}, "binding of the last atom, against a lone adatom": {"r²SCAN+rVV10": 0.27, "PBEsol": 0.29, "rev-vdW-DF2": 0.13}, "energy per atom over the bulk metal": {"r²SCAN+rVV10": 0.61, "PBEsol": 0.55, "rev-vdW-DF2": 0.42}, "binding per atom, against free atoms": {"r²SCAN+rVV10": 1.07, "PBEsol": 1.04, "rev-vdW-DF2": 0.69}}, "agreement_on_the_sign": {"heaped less flat, for the whole cluster (positive if flat is lower)": "all 3 methods agree", "binding per atom, against lone adatoms": "too close to tell, as a value is within 0.04 eV of zero"}, "structures_in_r²SCAN+rVV10": {"surface_cell_ang": [[11.98, 0.0], [0.0, 11.3]], "flat": {"shape": "planar", "raised_atoms": 0, "distances_between_neighbours_ang": [2.5, 2.51], "each_atom's_nearest_in_the_slab_ang": ["As 2.45, Ga 2.69", "Ga 2.67, Ga 2.68, As 2.74", "As 2.46, Ga 2.69"], "heights_over_the_clean_slab's_highest_atom_but_H_ang": [0.58, 0.83, 0.58], "largest_move_of_a_slab_atom_but_H_ang": 1.34, "bader_charge_e": 0.85, "atoms'_Hirshfeld_moments_muB": [0.0, 0.0, 0.0], "moment_of_the_cell_muB": 0.0, "highest_filled_and_lowest_empty_level_on_the_mesh_from_the_vacuum_eV": [-4.97, -3.44], "binding_within_the_cluster_lifted_off_and_frozen_eV": 0.1, "binding_of_that_frozen_cluster_to_the_slab_eV": 3.12, "distance_to_its_periodic_image_ang": 7.7, "atoms_from_its_middle_ang": ["Zn -2.15 -0.41 -0.08", "Zn 0.00 0.84 0.17", "Zn 2.15 -0.42 -0.08"], "nearest_slab_atoms_ang": ["As -3.88 -2.07 -0.64", "As 3.87 -2.08 -0.66", "Ga 2.00 2.06 -1.11", "Ga -2.00 2.07 -1.12", "As 0.00 3.44 -0.68", "As 0.00 -2.28 -0.80", "As -2.01 0.46 -2.99", "As 1.99 0.46 -3.00", "Ga -2.05 -3.41 -1.38", "Ga 2.04 -3.42 -1.39", "Ga 3.97 -1.00 -2.88", "Ga -3.98 -1.00 -2.87"]}, "heaped": {"shape": "planar", "raised_atoms": 1, "distances_between_neighbours_ang": [2.51, 2.61], "each_atom's_nearest_in_the_slab_ang": ["Ga 2.49, As 2.69", "As 3.45", "Ga 2.48, As 2.58"], "heights_over_the_clean_slab's_highest_atom_but_H_ang": [0.99, 2.55, 0.83], "largest_move_of_a_slab_atom_but_H_ang": 0.5, "bader_charge_e": 0.45, "atoms'_Hirshfeld_moments_muB": [0.0, 0.0, 0.0], "moment_of_the_cell_muB": 0.0, "highest_filled_and_lowest_empty_level_on_the_mesh_from_the_vacuum_eV": [-4.82, -3.74], "binding_within_the_cluster_lifted_off_and_frozen_eV": 0.2, "binding_of_that_frozen_cluster_to_the_slab_eV": 2.48, "distance_to_its_periodic_image_ang": 8.0, "atoms_from_its_middle_ang": ["Zn 1.97 0.05 -0.47", "Zn 0.00 -0.05 1.09", "Zn -1.97 0.00 -0.63"], "nearest_slab_atoms_ang": ["Ga -1.35 2.11 -1.77", "Ga 2.63 2.08 -1.75", "As -3.24 -2.06 -1.52", "As 0.77 -2.08 -1.59", "As -1.27 0.62 -3.75", "As 2.70 0.62 -3.74"]}}, "lone_adatom": {"binding_against_the_free_atom_eV": {"r²SCAN+rVV10": 1.02, "PBEsol": 0.97, "rev-vdW-DF2": 0.67}, "in_r²SCAN+rVV10": {"each_atom's_nearest_in_the_slab_ang": ["Ga 2.45, As 2.58"], "heights_over_the_clean_slab's_highest_atom_but_H_ang": [0.76], "largest_move_of_a_slab_atom_but_H_ang": 0.52, "bader_charge_e": 0.26, "atoms'_Hirshfeld_moments_muB": [0.0], "moment_of_the_cell_muB": 0.0, "highest_filled_and_lowest_empty_level_on_the_mesh_from_the_vacuum_eV": [-5.26, -3.7]}}, "free_atom's_unpaired_electrons": {"r²SCAN+rVV10": 0.0, "PBEsol": 0.0, "rev-vdW-DF2": 0.0, "HSE06+D3(BJ)": 0.0}, "bulk_metal_cohesive_energy_eV": {"r²SCAN+rVV10": 1.69, "PBEsol": 1.58, "rev-vdW-DF2": 1.1}, "clean_slab_in_r²SCAN+rVV10": {"band_edges_from_the_vacuum_on_a_2x2_mesh_through_Gamma_eV": [-5.17, -4.16]}, "other_runs": "Those of the lone adatom, the clean slab and the other references are in this pair's record of two atoms, and each smaller cluster's in its own.", "notes_on_the_results": {"doubts": ["Under the flat cluster, a slab atom over 4.5 Å away moved by 1.3 Å, so its energy may include a change of the surface itself."]}, "run_times": ["relaxations with a learned potential, and not DFT, 4 runs (63 atoms): 1 to 21 s each on one shared H100.", "search for a cluster's structures on the learned potential PET-MAD-S v1.6.0 (63 atoms): 274 s on 8 vCPUs (Intel Xeon).", "search for a cluster's structures on the learned potential PET-OMat-S v1.0.0 (63 atoms): 377 s on 8 vCPUs (AMD EPYC).", "r²SCAN+rVV10 points of a first look at a cluster, in the DFT code, 6 runs (63 atoms): 12 to 14 s each on one H100.", "r²SCAN+rVV10 points of a first look at a cluster (first steps chosen on PET-MAD-S v1.6.0, corrected to them), in the DFT code, 7 runs (63 atoms): 18 to 34 s each on one H100.", "r²SCAN+rVV10 points of a first look at a cluster (first steps chosen on PET-OMat-S v1.0.0, corrected to them), in the DFT code, 3 runs (63 atoms): 22 to 28 s each on one H100.", "r²SCAN+rVV10 points that relax a cluster (first steps chosen on PET-OMat-S v1.0.0, corrected to them), in the DFT code, 2 runs (63 atoms): 15 to 17 s each on one H100.", "r²SCAN+rVV10 points that relax a cluster (first steps chosen on PET-MAD-S v1.6.0, corrected to them), in the DFT code, 2 runs (63 atoms): 25 to 29 s each on one H100.", "r²SCAN+rVV10 points that relax a cluster, in the DFT code, 3 runs (63 atoms): 14 to 21 s each on one H100.", "r²SCAN+rVV10 points that relax a cluster, with the search for lower states (first steps chosen on PET-OMat-S v1.0.0, corrected to them), in the DFT code, 2 runs (63 atoms): 24 to 30 s each on one H100.", "r²SCAN+rVV10 points that relax a cluster, with the search for lower states (first steps chosen on PET-MAD-S v1.6.0, corrected to them), in the DFT code (63 atoms): 25 s on one H100.", "PBEsol points that relax a cluster, with the search for lower states (first steps chosen on PET-OMat-S v1.0.0, corrected to them), in the DFT code (63 atoms): 19 s on one H100.", "rev-vdW-DF2 points that relax a cluster, with the search for lower states (first steps chosen on PET-OMat-S v1.0.0, corrected to them), in the DFT code (63 atoms): 33 s on one H100.", "r²SCAN+rVV10 single points of a cluster lifted off its slab, with the search for lower states, in the DFT code, 2 runs (3 atoms): 9 to 10 s each on one H100.", "PBEsol points that relax a cluster, with the search for lower states (first steps chosen on PET-MAD-S v1.6.0, corrected to them), in the DFT code (63 atoms): 31 s on one H100.", "rev-vdW-DF2 points that relax a cluster, with the search for lower states (first steps chosen on PET-MAD-S v1.6.0, corrected to them), in the DFT code (63 atoms): 33 s on one H100."]}